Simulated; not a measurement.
{"series": "Wet etching of Si(OSiH₃)F₂–OSiH₃ by OH⁻", "what_changes": "the number of explicit waters", "about": "These values are gathered from the members' own records, and the series may have further members that aren't given here. A pair of members is compared in the methods that have both. The methods disagree on it if two put it in opposite orders, each by more than any stated margin, and it's otherwise too close to tell if one is within that margin. Signs are counted likewise. A percentage is null where the mean size is within the margin. Agreement between methods doesn't show that they're right.", "quantities": [{"quantity": "the free-energy barrier at 25 °C, in kJ/mol, as the largest rise from the separate reactants, their complex or an intermediate", "methods_and_checks": ["Each cluster is a free molecule, whose name gives the bond that breaks after a dash, or as atoms 1 and 2 of its SMILES, and one step's rate isn't a film's etch rate. The functionals' values are def2-TZVPD single points by PySCF 2.15.1, in SMD water unless another continuum is named, on B3LYP-D4's structures, which a learned potential proposed, and with B3LYP-D4's vibrations. Any CCSD(T) is Psi4 1.11's DLPNO, with MP2's correction to the basis limit and ωB97M-V's solvation. The separate reactants are the cluster alone, and the etchant with its waters, each at 1 mol/L but for water, which is pure. Every method's barrier is along the path whose top is the lowest found by ωB97M-V, though it may start from a minimum beside that path, and every method's highest free energy is on that same path, which needn't be the lowest by the other methods. These calculations missed their check against measurements. ωB97M-V's barriers are 13 kJ/mol (17%) off on average for molecules in water, and order 49 of 53 clearly different pairs rightly, but its differences are about as far off as the measured ones are large. Against films' etch rates it's 27 kJ/mol (30%) off for Si, Ge and their compounds, and 44 (54%) too low for metals' oxides. It orders only 24 of 35 clear pairs of films rightly, and wrongly makes nitride faster than silica in dilute HF, and Ge slower than Si in H₂O₂.", {"for": ["no further water molecules", "1 further water molecule"], "about": "The continuum alone hydrates a small ion too weakly, so with few waters the separate reactants lie too high, by tens of kJ/mol where there are none, and the levels above them are too low. The barrier can still be much higher, with so little water to carry a proton or hydrate the group that leaves."}, "Water's own path also runs in such a bath, so a barrier above water's doesn't mean that this etchant slows the step."], "members": [{"member": "no further water molecules", "note": "Associative.", "ωB97M-V": 71.7, "PBE0-D3(BJ)": 67.6, "r²SCAN-D4": 67.0, "LC-ωPBE-D3(BJ)": 75.9, "CCSD(T)": 69.9, "ωB97M-V in C-PCM": 69.7}, {"member": "1 further water molecule", "note": "Associative.", "ωB97M-V": 65.0, "PBE0-D3(BJ)": 59.1, "r²SCAN-D4": 59.4, "LC-ωPBE-D3(BJ)": 67.7, "CCSD(T)": 63.3, "ωB97M-V in C-PCM": 63.5}, {"member": "2 further water molecules", "note": "Associative.", "ωB97M-V": 60.7, "PBE0-D3(BJ)": 56.3, "r²SCAN-D4": 53.1, "LC-ωPBE-D3(BJ)": 62.8, "CCSD(T)": 62.0, "ωB97M-V in C-PCM": 60.3}, {"member": "3 further water molecules", "note": "Associative.", "ωB97M-V": 65.6, "PBE0-D3(BJ)": 61.7, "r²SCAN-D4": 56.9, "LC-ωPBE-D3(BJ)": 68.1, "CCSD(T)": 66.8, "ωB97M-V in C-PCM": 63.2}, {"member": "4 further water molecules", "note": "Associative.", "ωB97M-V": 67.5, "PBE0-D3(BJ)": 59.2, "r²SCAN-D4": 57.1, "LC-ωPBE-D3(BJ)": 67.2, "ωB97M-V in C-PCM": 65.5}, {"member": "6 further water molecules", "note": "Associative.", "ωB97M-V": 68.2, "PBE0-D3(BJ)": 66.2, "r²SCAN-D4": 56.8, "LC-ωPBE-D3(BJ)": 64.0, "ωB97M-V in C-PCM": 70.2}], "agreement": {"margin": 4.0, "all methods": {"on_each_member's_sign": {"agree": 6, "disagree": 0}, "on_each_pair's_order": {"agree": 3, "disagree": 1, "too_close_to_tell": 11}}, "PBE0-D3(BJ) against ωB97M-V": {"on_each_member's_sign": {"agree": 6, "disagree": 0}, "on_each_pair's_order": {"agree": 6, "disagree": 0, "too_close_to_tell": 9}, "mean_difference": -4.77, "mean_absolute_difference_as_percent_of_the_mean_size": 7.2, "mean_absolute_difference_in_changes_between_members_as_percent_of_their_mean_size": 56.8}, "r²SCAN-D4 against ωB97M-V": {"on_each_member's_sign": {"agree": 6, "disagree": 0}, "on_each_pair's_order": {"agree": 5, "disagree": 0, "too_close_to_tell": 10}, "mean_difference": -8.07, "mean_absolute_difference_as_percent_of_the_mean_size": 12.1, "mean_absolute_difference_in_changes_between_members_as_percent_of_their_mean_size": 73.7}, "LC-ωPBE-D3(BJ) against ωB97M-V": {"on_each_member's_sign": {"agree": 6, "disagree": 0}, "on_each_pair's_order": {"agree": 7, "disagree": 0, "too_close_to_tell": 8}, "mean_difference": 1.17, "mean_absolute_difference_as_percent_of_the_mean_size": 4.0, "mean_absolute_difference_in_changes_between_members_as_percent_of_their_mean_size": 77.3}, "ωB97M-V in C-PCM against ωB97M-V": {"on_each_member's_sign": {"agree": 6, "disagree": 0}, "on_each_pair's_order": {"agree": 6, "disagree": 0, "too_close_to_tell": 9}, "mean_difference": -1.05, "mean_absolute_difference_as_percent_of_the_mean_size": 2.6, "mean_absolute_difference_in_changes_between_members_as_percent_of_their_mean_size": 41.1}, "CCSD(T) against ωB97M-V": {"on_each_member's_sign": {"agree": 4, "disagree": 0}, "on_each_pair's_order": {"agree": 3, "disagree": 0, "too_close_to_tell": 3}, "mean_difference": -0.25, "mean_absolute_difference_as_percent_of_the_mean_size": 2.3, "mean_absolute_difference_in_changes_between_members_as_percent_of_their_mean_size": 36.3}}}, {"quantity": "the path's highest free energy above the separate reactants at 25 °C, in kJ/mol", "methods_and_checks": ["Each cluster is a free molecule, whose name gives the bond that breaks after a dash, or as atoms 1 and 2 of its SMILES, and one step's rate isn't a film's etch rate. The functionals' values are def2-TZVPD single points by PySCF 2.15.1, in SMD water unless another continuum is named, on B3LYP-D4's structures, which a learned potential proposed, and with B3LYP-D4's vibrations. Any CCSD(T) is Psi4 1.11's DLPNO, with MP2's correction to the basis limit and ωB97M-V's solvation. The separate reactants are the cluster alone, and the etchant with its waters, each at 1 mol/L but for water, which is pure. Every method's barrier is along the path whose top is the lowest found by ωB97M-V, though it may start from a minimum beside that path, and every method's highest free energy is on that same path, which needn't be the lowest by the other methods. These calculations missed their check against measurements. ωB97M-V's barriers are 13 kJ/mol (17%) off on average for molecules in water, and order 49 of 53 clearly different pairs rightly, but its differences are about as far off as the measured ones are large. Against films' etch rates it's 27 kJ/mol (30%) off for Si, Ge and their compounds, and 44 (54%) too low for metals' oxides. It orders only 24 of 35 clear pairs of films rightly, and wrongly makes nitride faster than silica in dilute HF, and Ge slower than Si in H₂O₂.", {"for": ["no further water molecules", "1 further water molecule"], "about": "The continuum alone hydrates a small ion too weakly, so with few waters the separate reactants lie too high, by tens of kJ/mol where there are none, and the levels above them are too low. The barrier can still be much higher, with so little water to carry a proton or hydrate the group that leaves."}, "Water's own path also runs in such a bath, so a barrier above water's doesn't mean that this etchant slows the step."], "members": [{"member": "no further water molecules", "ωB97M-V": 37.2, "PBE0-D3(BJ)": 41.5, "r²SCAN-D4": 34.0, "LC-ωPBE-D3(BJ)": 44.2, "CCSD(T)": 42.8, "ωB97M-V in C-PCM": 33.8}, {"member": "1 further water molecule", "ωB97M-V": 20.9, "PBE0-D3(BJ)": 27.5, "r²SCAN-D4": 18.7, "LC-ωPBE-D3(BJ)": 27.9, "CCSD(T)": 27.9, "ωB97M-V in C-PCM": 13.9}, {"member": "2 further water molecules", "ωB97M-V": 23.5, "PBE0-D3(BJ)": 29.1, "r²SCAN-D4": 19.9, "LC-ωPBE-D3(BJ)": 29.8, "CCSD(T)": 33.1, "ωB97M-V in C-PCM": 17.8}, {"member": "3 further water molecules", "ωB97M-V": 35.4, "PBE0-D3(BJ)": 41.4, "r²SCAN-D4": 30.0, "LC-ωPBE-D3(BJ)": 43.3, "CCSD(T)": 44.2, "ωB97M-V in C-PCM": 35.4}, {"member": "4 further water molecules", "ωB97M-V": 39.3, "PBE0-D3(BJ)": 42.0, "r²SCAN-D4": 34.2, "LC-ωPBE-D3(BJ)": 44.5, "ωB97M-V in C-PCM": 36.2}, {"member": "6 further water molecules", "ωB97M-V": 44.9, "PBE0-D3(BJ)": 49.4, "r²SCAN-D4": 41.5, "LC-ωPBE-D3(BJ)": 52.1, "ωB97M-V in C-PCM": 42.1}], "agreement": {"margin": 4.0, "all methods": {"on_each_member's_sign": {"agree": 6, "disagree": 0}, "on_each_pair's_order": {"agree": 11, "disagree": 0, "too_close_to_tell": 4}}, "PBE0-D3(BJ) against ωB97M-V": {"on_each_member's_sign": {"agree": 6, "disagree": 0}, "on_each_pair's_order": {"agree": 11, "disagree": 0, "too_close_to_tell": 4}, "mean_difference": 4.95, "mean_absolute_difference_as_percent_of_the_mean_size": 14.8, "mean_absolute_difference_in_changes_between_members_as_percent_of_their_mean_size": 15.2}, "r²SCAN-D4 against ωB97M-V": {"on_each_member's_sign": {"agree": 6, "disagree": 0}, "on_each_pair's_order": {"agree": 11, "disagree": 0, "too_close_to_tell": 4}, "mean_difference": -3.82, "mean_absolute_difference_as_percent_of_the_mean_size": 11.4, "mean_absolute_difference_in_changes_between_members_as_percent_of_their_mean_size": 12.9}, "LC-ωPBE-D3(BJ) against ωB97M-V": {"on_each_member's_sign": {"agree": 6, "disagree": 0}, "on_each_pair's_order": {"agree": 11, "disagree": 0, "too_close_to_tell": 4}, "mean_difference": 6.77, "mean_absolute_difference_as_percent_of_the_mean_size": 20.2, "mean_absolute_difference_in_changes_between_members_as_percent_of_their_mean_size": 9.6}, "ωB97M-V in C-PCM against ωB97M-V": {"on_each_member's_sign": {"agree": 6, "disagree": 0}, "on_each_pair's_order": {"agree": 11, "disagree": 0, "too_close_to_tell": 4}, "mean_difference": -3.67, "mean_absolute_difference_as_percent_of_the_mean_size": 10.9, "mean_absolute_difference_in_changes_between_members_as_percent_of_their_mean_size": 26.0}, "CCSD(T) against ωB97M-V": {"on_each_member's_sign": {"agree": 4, "disagree": 0}, "on_each_pair's_order": {"agree": 4, "disagree": 0, "too_close_to_tell": 2}, "mean_difference": 7.75, "mean_absolute_difference_as_percent_of_the_mean_size": 26.5, "mean_absolute_difference_in_changes_between_members_as_percent_of_their_mean_size": 22.7}}}]}